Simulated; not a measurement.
{"formula": "CsBaPO4", "space_group": "Pnma", "property": "orbital make-up of the electronic states", "method": {"name": "r²SCAN, with Löwdin's projections of the states", "program": "our DFT code", "known_error": "In our tests on 61 crystals, our DFT code and VASP agreed within 0.05 eV on a centre and 1 point on a share nine times in ten, but another choice of orbitals often changes a share by 10 to 60% of itself, and typically moves a centre by 0.1 eV, or by 0.3 for an early metal's d and 0.7 for a metal's p."}, "notes": ["Our DFT code projects the states on free atoms' orbitals, made orthogonal by Löwdin's method, and our own script averages over energy, so counts and shares are approximate.", "A shell's centre is the mean energy of the middle 80% of its filled states, over all its element's atoms, and its marks are the means around their 10% and 90% points. Its count includes its share of the bonds, so a formally empty shell has one too.", "What a shell has below the lowest energy that is counted, as in the 2s bands of N, O and F, is left out, so its count can be short.", "Energies are from the valence-band top, and states are counted down to −12 eV, or −17 for Cs 5p and Ba 5p. A shell may have gaps between its marks, so its centre is a mean and needn't be a level. Weight in a distant band can pull a mark far out, and the centre too.", "The shares of the highest filled and the lowest empty state are means over any states that are degenerate with them. Those within 0.3 eV can differ, since a flatter band nearby can outweigh that state.", "The empty d shell of Ba is projected on for the shares, and not for the counts.", "The empty d shell of Cs isn't projected on, so the other atoms' shares take in part of that weight.", "The d shell of Ba is wide enough to take in part of the neighbours' states, so its weight in the filled states can be too high.", "These states are calculated without spin–orbit coupling, which would split Ba 5p and Cs 5p.", "The remaining notes are on the crystal's structure and ground state.", "The gap in r²SCAN is typically 20 to 30% too narrow, by our tests."], "caution": "Some of these results are doubtful; see the notes after them.", "values": {"filled_shells": {"Cs 5p": {"electrons_per_atom": 5.9, "centre_eV": -6.18, "lower_mark_eV": -6.7, "upper_mark_eV": -4.4}, "Ba 5p": {"electrons_per_atom": 5.9, "centre_eV": -10.55, "lower_mark_eV": -10.7, "upper_mark_eV": -9.7}, "P 3p": {"electrons_per_atom": 1.1, "centre_eV": -4.23, "lower_mark_eV": -5.5, "upper_mark_eV": -2.9}, "O 2p": {"electrons_per_atom": 5.2, "centre_eV": -1.97, "lower_mark_eV": -5.2, "upper_mark_eV": -0.2}}, "shares_within_0.3_eV_of_the_valence_band_top_percent": {"O 2p": 95, "Ba 5d": 2, "the rest": 3}, "shares_within_0.3_eV_of_the_conduction_band_bottom_percent": {"Ba 5d": 28, "P 3p": 2, "O 2p": 2, "the rest": 68}, "shares_of_the_highest_filled_state_percent": {"O 2p": 98, "the rest": 1}, "shares_of_the_lowest_empty_state_percent": {"Ba 5d": 18, "P 3p": 1, "the rest": 80}}, "structure": {"cell": {"a": 8.095, "b": 5.744, "c": 10.479}, "sites": [["Cs", "4c", 0.1412, 0.25, 0.0811], ["Ba", "4c", 0.0104, 0.25, 0.6848], ["P", "4c", 0.2159, 0.25, 0.4062], ["O", "4c", 0.0246, 0.25, 0.413], ["O", "4c", 0.285, 0.25, 0.5443], ["O", "8d", 0.2256, 0.528, 0.8353]], "relaxed_in": "r²SCAN", "starting_structure": "a guess, made by putting other elements into another crystal's structure, and relaxing or resizing it with learned potentials"}, "ground_state": {"method": "r²SCAN", "program": "our DFT code", "energy_above_hull_meV_per_atom": 0, "magnetic_order": "none"}, "notes_on_the_results": {"notes": ["The highest energy at which Cs 5p holds most of the states is −5.62 eV, and the next band begins 1.00 eV above that. The highest energy at which Ba 5p holds most of the states is −10.37 eV, and the next band begins 3.30 eV above that.", "The rest of the states lies in shells that aren't named, such as most elements' outer s, or in no orbital, as between the atoms. At the conduction-band bottom it is so large that the named shells are a poor description. Most metals' empty p shells aren't projected on, so their neighbours' counts and shares take in part of that weight.", "The remaining notes are on the crystal's structure and ground state.", "Learned potentials relaxed some other structures of this formula and put them higher, and DFT didn't calculate them, so one may still be lower."]}, "run_times": {"this_property": ["Our DFT code, r²SCAN single point with density of states, 2 runs (28 atoms, 45 k-points, 420-point k-mesh for the density of states): 75 to 82 s each on 16 vCPUs (Intel Xeon).", "Of these, the runs added for the analysis of the shells (methods run: r²SCAN) used 20 vCPU-minutes.", "Of these, the runs added for the analysis of the band edges (methods run: r²SCAN) used 22 vCPU-minutes.", "A calculation may also rest on runs that weren't added for it."]}}